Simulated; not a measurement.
{"formula": "Ca2MnPt3", "space_group": "R-3m", "property": "magnetocrystalline anisotropy and orbital moments", "method": {"name": "r²SCAN with spin–orbit coupling, in the projected form, by second variation, summed by tetrahedra", "program": "dft", "known_error": "On 20 ferromagnetic metals in our tests, given their measured structures and orders, it had the measured easy direction for 16 and the anisotropy constant within a factor of two for 10, but another order can reverse its sign. r²SCAN has no unique form for spins that can tilt. On 60 random magnets with small cells, in the DFT code but with smearing, older PAW data and coarser k-meshes, the spin–orbit part in its multicollinear form, which we trust less, differed from the projected form's by a median of 21%, and had the other sign for 6. In the projected form, second variation came within 10% of self-consistent runs for 56 of the 58 of those that had both."}, "notes": ["In the calculated order, spins are opposed in all of the Mn–Mn pairs at 5.26 Å and in none at 5.59 Å. The real crystal's pattern can be another.", "With so heavy an element, second variation can be a third off a self-consistent result.", "The anisotropy is for 0 K, and includes the dipolar energy. We haven't tested the orbital moments against measurements.", "The remaining notes are on the crystal's structure and ground state.", "r²SCAN can give a metal moments that are too large, or that the real one lacks, and can choose the wrong order."], "structure": {"cell": {"a": 5.585, "c": 12.476}, "sites": [["Ca", "6c", 0, 0, 0.3751], ["Mn", "3a", 0, 0, 0], ["Pt", "9d", 0.5, 0, 0.5]], "relaxed_in": "r²SCAN", "starting_structure": "a guess, made by putting other elements into another crystal's structure, and relaxing or resizing it with learned potentials"}, "values": {"anisotropy_constant_MJ_per_m3": -5.97, "anisotropy_energy_meV_per_magnetic_atom": -4.2, "easy_plane_at_right_angles_to": "c", "direction_is_clear_of_the_k_point_error": true, "orbital_moments_μB": {"spins along c": {"Ca": -0.001, "Mn": 0.022}, "spins along a": {"Ca": -0.003, "Mn": 0.032}}}, "ground_state": {"method": "r²SCAN", "program": "dft", "energy_above_hull_meV_per_atom": 0, "magnetic_order": "antiferromagnetic"}, "notes_on_the_results": {"notes": ["Spin–orbit coupling is added to the collinear state by second variation. In r²SCAN the spin moments within atomic spheres are Mn ±3.94 μB.", "The spins lie in the plane at right angles to c. Along c they cost 4.19 meV per magnetic atom more, so K = −5.97 MJ/m³, to within about 0.15 from the k-points and how they are summed.", "In meV per magnetic atom, the energy along a less that along c is made of −3.94 from spin–orbit coupling in second variation with smearing, −0.21 from removing the smearing and −0.04 from the dipolar fields between the atoms (without a sample's shape). Half the change in each element's spin–orbit energy is Ca +0.02, Mn −0.48, Pt −3.70. That splits what two elements cause together equally between them, and would add up to the first part if second order were exact.", "Orbital moments are means over a site's atoms, projected on orthogonalised (Löwdin) atomic orbitals, in second variation, and positive where parallel to the atom's spin.", "The dipolar part is summed over the spin density of the run without spin–orbit coupling. It leaves out each atom's field on itself, taking an atom to be all the points that lie nearest to it.", "In its projected form, r²SCAN sees the spin density only along the direction that is being tested, so a tilt of the spins away from that direction has no exchange field.", "The finest k-mesh has 1,568 points. The directions' energies are summed on it by tetrahedra, which have no smearing but converge more slowly with the k-mesh. The density, the spin and orbital moments and the elements' shares have a Gaussian smearing of 0.1 eV. The PAW data and the cutoff, of 627 eV, are the defaults of the DFT code."]}, "run_times": {"this_property": ["r²SCAN single point (12 atoms, 196 k-points, spin-polarised): 68 s on 4 vCPUs (Intel Xeon).", "NumPy and SciPy, dipolar sum over the spin density: 16 s on 4 vCPUs (Intel Xeon).", "r²SCAN single point with force-theorem magnetic anisotropy, continued from the converged state (12 atoms, 196 k-points, 1,568-point k-mesh for the non-self-consistent bands, spin-polarised): 11 min on 4 vCPUs (Intel Xeon).", "Together these used 51 vCPU-minutes."]}}